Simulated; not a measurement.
{"property": "how strain changes a point defect's energies", "host": "rhombohedral LaAlO3", "formula": "LaAlO3", "defect": "Ca on a site of La", "symbol": "Ca_La", "method": "Plane-wave PAW DFT, in a supercell of 160 sites with one k-point away from Γ, Gaussian smearing of 0.01 eV and no symmetry, at 0 K and without vibrations, dispersion or spin–orbit coupling. Each charge starts from its own lowest site, structure and spin, which a search of many sites, rebonded shapes and random moves had found in r²SCAN and HSE06, without strain and with an older build. HSE06 relaxed the atoms to 0.005 eV/Å without strain, and to 0.01 at each strain of the series. DD-r²SCAN, r²SCAN and HSEsol each moved the atoms again, without strain. Each method has its own lattice and elastic constants, and its cutoff's middle is 510 eV in HSE06, 570 eV in DD-r²SCAN, 570 eV in r²SCAN and 570 eV in HSEsol. DD-r²SCAN is a dielectric-dependent global hybrid on r²SCAN, whose 22.6% of exact exchange is the inverse of r²SCAN's optical permittivity. Each relaxed cell was searched for lower electronic states, with an open shell's net spin held. A strained one starts from the unstrained structure and magnetic order, so another form may come lower under strain. Dipoles come from the stress less the perfect supercell's, averaged over the defect's own symmetry. Charged formation energies have Kumagai and Oba's correction, with r²SCAN's static permittivity and its slope in the strain. Their dipoles take the band edge's own slope, in place of the program's estimated offset.", "known_error": "Against measurements, and as a share of their mean size, HSE06 missed the volumes of 12 dopants in Si, Ge, GaAs and diamond by 20% on average, the pressure shifts of 16 levels in Si, Ge, GaAs and InP by 19%, and the traceless dipoles of 6 defects in Si and diamond by 26%, with every clear sign right. Most of those levels' shifts are largely the band's own. No other host was checked, and so no oxide or nitride.", "definitions": "Strain and stress are positive in tension. The conventional cell's a lies along x and its b in the plane of x and y, and tensors are listed as xx, yy, zz, yz, xz and xy. The elastic dipole is minus the formation energy's slope in the strain, with the atoms' chemical potentials fixed. The relaxation volume is that energy's slope in the pressure, where 1 Å³ is 6.24 meV/GPa. It's the crystal's change of volume at a fixed number of sites. An atom's listed neighbours are only its nearest, and may leave out bonds that are over about a tenth longer. A charged defect's values depend on where its electrons go, and have the Fermi level tied to the valence band's top unless they name the conduction band. Where a strain splits either edge, dipoles and slopes take its mean, while the series takes the highest valence state and the lowest conduction one. Under biaxial strain the crystal is a film on the named plane with a free face, and under uniaxial stress a bar along the named direction with free sides, both by linear elasticity. Slopes are for the printed orientation under each equivalent plane or direction. The series takes at each sign the one that lowers the energy most, as if the defect could turn. Each charge is oriented and turned by itself, so the difference of two charges' printed slopes needn't be a level's. The values hold only for the printed form and its copies under the host's symmetry. Any form on an unlike site or along an unlike bond wasn't strained, though it can lie close in energy and have slopes of the other sign.", "notes": ["This host's stress is far from linear in a strain of 1%, so its elastic constants, and the volumes and slopes that rest on them, are rough.", "All the methods share a supercell and k-point that needn't have the host's symmetry. Where an unpaired electron has nearly equal orbitals to choose from, that can pick one or turn the dipole.", "r²SCAN has no value for the charge +1, since a carrier spread over the supercell.", "At a biaxial strain of -1% in HSE06, the charge +1 may have changed its form, as an atom moved 0.20 Å, its spin moved and its energy is 25 meV higher than the stresses account for.", "At a uniaxial strain of +1% in HSE06, the charge +1 may have changed its form, as its energy is 16 meV higher than the stresses account for.", "The series has no value for the charge +1 at a biaxial strain of -2%, since the whole supercell distorted, so the strained host may not be stable around it.", "r²SCAN has no value for the charge 0, since a carrier spread over the supercell.", "The series has no value for the charge 0 at a biaxial strain of -2% and a biaxial strain of -1%, since the whole supercell distorted, so the strained host may not be stable around it."], "host_crystal": {"space_group": "R-3c", "a_b_c_Å": {"HSE06": [5.359, 5.359, 13.07], "DD-r²SCAN": [5.341, 5.341, 13.046], "r²SCAN": [5.369, 5.369, 13.111], "HSEsol": [5.32, 5.32, 12.979]}, "volume_per_atom_Å3": {"HSE06": 10.83, "DD-r²SCAN": 10.74, "r²SCAN": 10.91, "HSEsol": 10.6}, "bulk_modulus_GPa": {"HSE06": 200, "DD-r²SCAN": 211, "r²SCAN": 200, "HSEsol": 211}, "elastic_constants_in_HSE06_GPa": {"C11": 333, "C12": 166, "C13": 95, "C14": 47, "C24": -47, "C33": 425, "C44": 115, "C56": 47, "C66": 83}, "band_gap_eV": {"HSE06": 5.46, "DD-r²SCAN": 6.22, "r²SCAN": 4.39, "HSEsol": 5.35}, "gap_under_pressure_meV_per_GPa": {"HSE06": -9.1, "DD-r²SCAN": -8.3, "r²SCAN": -5.9, "HSEsol": -11.1}, "dipole_to_add_per_unit_charge_for_the_conduction_band_in_HSE06_eV": [-3.9, -3.9, 2.6, 0.0, 0.0, 0.0]}, "states": [{"charge": 1, "net_spin_μB": 2, "structure_in_HSE06": {"point_group_within_0.04_Å": "2", "in_words": "One Ca has 1 O at 2.35 Å, 10 O at 2.54 to 2.77 Å and 5 Al at 3.16 to 3.26 Å, and lies on a site of La, which in the perfect crystal has 12 neighbours at a mean 2.68 Å. The largest moments, in μB, are 0.39 on O, 0.38 on O, 0.37 on O and 0.36 on O.", "nearest_atoms_Å": ["Ca 0.00 0.00 0.00", "O -1.18 2.04 0.00", "O 2.53 -0.17 -0.01", "O -1.12 -2.28 0.01", "O 1.32 -0.91 -2.01", "O 0.12 -1.60 2.01", "O 1.29 0.86 2.18", "O -1.39 -0.69 -2.18", "O 0.20 1.50 -2.26", "O -1.40 0.58 2.26", "O 1.52 2.32 -0.07", "O -2.77 -0.16 0.07", "Al -2.60 1.43 1.08", "Al 0.06 2.97 -1.09", "Al 0.04 -0.08 3.24", "Al 0.04 -0.07 -3.25", "Al 2.71 1.46 1.08"]}, "Bader_charges_and_volumes_in_HSE06": "Ca +1.64 e and 11.4 Å³; the perfect host's Al +2.59 e and 3.1 Å³; the perfect host's La +2.19 e and 16.3 Å³; the perfect host's O -1.59 e and 11.6 Å³", "elastic_dipole_eV": {"HSE06": [-4.1, 3.1, -3.7, -3.7, -6.3, -6.3], "DD-r²SCAN": [-2.4, 1.8, -3.6, -3.3, -5.7, -3.6], "HSEsol": [-4.6, 2.3, -3.6, -3.6, -6.3, -6.0]}, "relaxation_volume_Å3": {"HSE06": -1.2, "DD-r²SCAN": -1.0, "HSEsol": -1.4}, "relaxation_volume_with_the_Fermi_level_at_the_conduction_band_Å3": {"HSE06": -2.7, "DD-r²SCAN": -2.3, "HSEsol": -3.2}, "slopes_of_the_formation_energy": {"meV_per_%_of_biaxial_strain": {"(0 0 1)": {"HSE06": -6, "DD-r²SCAN": -11, "HSEsol": 6}}, "meV_per_%_of_strain_under_uniaxial_stress": {"[1 0 0], [1 1 0]": {"HSE06": 32, "DD-r²SCAN": 9, "HSEsol": 30}, "[0 1 0]": {"HSE06": -68, "DD-r²SCAN": -26, "HSEsol": -57}}}}, {"charge": 0, "net_spin_μB": 1, "structure_in_HSE06": {"point_group_within_0.04_Å": "1", "in_words": "One Ca has 11 O at 2.42 to 2.93 Å and 4 Al at 3.15 to 3.23 Å, and lies on a site of La, which in the perfect crystal has 12 neighbours at a mean 2.68 Å. The largest moments, in μB, are 0.40 on O and 0.36 on O.", "nearest_atoms_Å": ["Ca 0.00 0.00 0.00", "O -1.12 2.14 -0.07", "O -1.12 -2.21 -0.13", "O 0.26 -1.51 2.06", "O 2.56 -0.04 -0.08", "O 1.37 -0.79 -2.09", "O -1.35 0.67 2.18", "O 1.35 0.98 2.12", "O -1.35 -0.57 -2.26", "O -2.74 -0.03 -0.01", "O 0.25 1.63 -2.35", "O 1.57 2.46 -0.13", "Al -2.55 1.55 1.01", "Al 0.11 0.01 3.18", "Al -2.55 -1.53 -1.15", "Al 0.11 -3.07 1.01"]}, "Bader_charges_and_volumes_in_HSE06": "Ca +1.64 e and 11.5 Å³", "elastic_dipole_eV": {"HSE06": [-4.4, 0.1, -2.3, -1.8, -2.8, -4.5], "DD-r²SCAN": [-2.6, -1.3, -2.7, -1.9, -2.1, -2.9], "HSEsol": [-4.7, -0.1, -2.3, -1.7, -2.7, -4.6]}, "relaxation_volume_Å3": {"HSE06": -1.7, "DD-r²SCAN": -1.6, "HSEsol": -1.8}, "slopes_of_the_formation_energy": {"meV_per_%_of_biaxial_strain": {"(0 0 1)": {"HSE06": 32, "DD-r²SCAN": 27, "HSEsol": 37}}, "meV_per_%_of_strain_under_uniaxial_stress": {"[1 0 0]": {"HSE06": 31, "DD-r²SCAN": 5, "HSEsol": 32}, "[1 1 0]": {"HSE06": 40, "DD-r²SCAN": 34, "HSEsol": 42}, "[0 1 0]": {"HSE06": -50, "DD-r²SCAN": -20, "HSEsol": -54}}}}, {"charge": -1, "net_spin_μB": 0, "structure_in_HSE06": {"point_group_within_0.1_Å": "32", "in_words": "One Ca has 3 O at 2.48 to 2.49 Å, 6 O at 2.70 to 2.71 Å, 3 O at 2.89 to 2.90 Å and 8 Al at 3.25 to 3.26 Å, and lies on a site of La, which in the perfect crystal has 12 neighbours at a mean 2.68 Å.", "nearest_atoms_Å": ["Ca 0.00 0.00 0.00", "O -1.24 -2.15 0.00", "O 2.49 0.00 0.00", "O -1.24 2.15 0.00", "O 1.26 -0.94 -2.20", "O 0.18 1.56 -2.21", "O 0.18 -1.56 2.20", "O 1.26 0.94 2.20", "O -1.45 0.62 2.21", "O -1.45 -0.62 -2.20", "O 1.45 2.50 0.00", "O 1.45 -2.51 0.00", "O -2.89 0.00 0.00", "Al 2.66 1.53 1.08", "Al 2.66 -1.53 -1.08", "Al 0.00 3.07 -1.08", "Al 0.00 0.00 -3.25", "Al 0.00 0.00 3.25", "Al 0.00 -3.07 1.08", "Al -2.66 1.54 1.08"]}, "Bader_charges_and_volumes_in_HSE06": "Ca +1.64 e and 11.6 Å³", "elastic_dipole_eV": {"HSE06": [-2.6, -2.6, -1.8, 0.0, 0.0, 0.0], "DD-r²SCAN": [-2.8, -2.8, -2.3, 0.0, 0.0, 0.0], "r²SCAN": [-2.9, -2.9, -2.4, 0.0, 0.0, 0.0], "HSEsol": [-2.6, -2.6, -2.0, 0.0, 0.0, 0.0]}, "relaxation_volume_Å3": {"HSE06": -1.9, "DD-r²SCAN": -2.0, "r²SCAN": -2.2, "HSEsol": -1.9}, "relaxation_volume_with_the_Fermi_level_at_the_conduction_band_Å3": {"HSE06": -0.4, "DD-r²SCAN": -0.7, "r²SCAN": -1.2, "HSEsol": -0.1}, "slopes_of_the_formation_energy": {"meV_per_%_of_biaxial_strain": {"(0 0 1)": {"HSE06": 43, "DD-r²SCAN": 46, "r²SCAN": 47, "HSEsol": 43}}, "meV_per_%_of_strain_under_uniaxial_stress": {"[1 0 0], [1 1 0], [0 1 0]": {"HSE06": 10, "DD-r²SCAN": 11, "r²SCAN": 11, "HSEsol": 8}}}}], "levels": [{"transition": "(+1/0)", "above_the_valence_band_eV": {"HSE06": 0.13, "DD-r²SCAN": 0.53, "HSEsol": 0.1}, "growth_of_its_distance_from_the_valence_band_meV_per_GPa": {"HSE06": -3, "DD-r²SCAN": -4, "HSEsol": -2}, "growth_of_its_distance_from_the_conduction_band_meV_per_GPa": {"HSE06": -6, "DD-r²SCAN": -4, "HSEsol": -9}}, {"transition": "(0/-1)", "above_the_valence_band_eV": {"HSE06": 0.27, "DD-r²SCAN": 0.67, "HSEsol": 0.24}, "growth_of_its_distance_from_the_valence_band_meV_per_GPa": {"HSE06": -1, "DD-r²SCAN": -2, "HSEsol": 0}, "growth_of_its_distance_from_the_conduction_band_meV_per_GPa": {"HSE06": -8, "DD-r²SCAN": -6, "HSEsol": -11}}], "agreement_of_the_methods": "Each of the defect's volumes and slopes has 3 to 4 methods. Of the 17 that aren't close to zero, they differ on the sign of 1 (the biaxial slope for the charge +1 on (0 0 1)), and their range is a median 44% of the largest size. They agree on the order of the charges' volumes.", "series_in_HSE06": {"hydrostatic_pressure": {"volume_change_%": [-1.5, 0.0, 1.5], "pressure_GPa": [3.1, 0.0, -2.89], "band_gap_eV": [5.426, 5.456, 5.486], "charge_+1": {"change_in_formation_energy_meV": [-27, 0, 21], "the_same_at_the_conduction_band_meV": [-57, 0, 51], "mean_distance_from_Ca_to_its_5_nearest_O_Å": [2.512, 2.516, 2.522]}, "charge_0": {"change_in_formation_energy_meV": [-35, 0, 30], "mean_distance_from_Ca_to_its_8_nearest_O_Å": [2.577, 2.585, 2.594]}, "charge_-1": {"change_in_formation_energy_meV": [-38, 0, 34], "mean_distance_from_Ca_to_its_9_nearest_O_Å": [2.62, 2.632, 2.643]}, "(+1/0)_above_the_valence_band_eV": [0.122, 0.13, 0.139], "(0/-1)_above_the_valence_band_eV": [0.268, 0.271, 0.275]}, "biaxial_strain_on_(0 0 1)": {"strain_%": [-2.0, -1.0, 0.0, 1.0, 2.0], "stress_GPa": [-9.81, -4.72, 0.0, 4.4, 8.5], "volume_change_per_unit_strain": 1.55, "band_gap_eV": [5.244, 5.36, 5.456, 5.516, 5.526], "rise_of_the_valence_top_beyond_its_mean_slope_meV": [13, 3, 0, 23, 87], "charge_+1": {"change_in_formation_energy_meV": [null, -76, 0, -14, -19], "the_same_at_the_conduction_band_meV": [null, -172, 0, 46, 51], "mean_distance_from_Ca_to_its_5_nearest_O_Å": [null, 2.574, 2.516, 2.525, 2.533]}, "charge_0": {"change_in_formation_energy_meV": [null, null, 0, 7, -6], "mean_distance_from_Ca_to_its_8_nearest_O_Å": [null, null, 2.585, 2.59, 2.596]}, "charge_-1": {"change_in_formation_energy_meV": [-119, -49, 0, 18, -10], "mean_distance_from_Ca_to_its_9_nearest_O_Å": [2.671, 2.628, 2.632, 2.636, 2.641]}, "(+1/0)_above_the_valence_band_eV": [null, null, 0.13, 0.15, 0.142], "(0/-1)_above_the_valence_band_eV": [null, null, 0.271, 0.282, 0.268]}, "uniaxial_stress_along_[1 0 0]_unless_another_is_named": {"strain_%": [-1.0, 0.0, 1.0], "stress_GPa": [-2.82, 0.0, 3.0], "volume_change_per_unit_strain": 0.34, "band_gap_eV": [4.99, 5.456, 5.163], "rise_of_the_valence_top_beyond_its_mean_slope_meV": [78, 0, 32], "charge_+1": {"direction": ["[1 0 0]", null, "[0 1 0]"], "change_in_formation_energy_meV": [81, 0, 1], "the_same_at_the_conduction_band_meV": [-385, 0, -292], "mean_distance_from_Ca_to_its_5_nearest_O_Å": [2.517, 2.516, 2.508]}, "charge_0": {"direction": ["[1 1 0]", null, "[0 1 0]"], "change_in_formation_energy_meV": [-8, 0, -13], "mean_distance_from_Ca_to_its_8_nearest_O_Å": [2.587, 2.585, 2.586]}, "charge_-1": {"change_in_formation_energy_meV": [-85, 0, -23], "mean_distance_from_Ca_to_its_9_nearest_O_Å": [2.638, 2.632, 2.639]}, "(+1/0)_above_the_valence_band_eV": [0.04, 0.13, 0.116], "(0/-1)_above_the_valence_band_eV": [0.194, 0.271, 0.261]}}, "run_times": ["HSE06 relaxation and search for lower states of the perfect supercell, in the DFT code (160 atoms): 37 s on one H200.", "HSE06 relaxation and search for lower states, in the DFT code, 3 runs (160 atoms): 31 to 64 s each on one H100.", "HSE06 relaxations and searches for lower states under strain of the perfect supercell, in the DFT code, 5 runs (160 atoms): 50 to 96 s each on one H200.", "HSE06 relaxations and searches for lower states under strain, in the DFT code, 3 runs (160 atoms): 182 to 304 s each on one H100.", "DD-r²SCAN relaxation and search for lower states of the perfect supercell, in the DFT code (160 atoms): 49 s on one H200.", "DD-r²SCAN relaxation and search for lower states, in the DFT code, 3 runs (160 atoms): 58 to 120 s each on one H100.", "r²SCAN relaxation and search for lower states of the perfect supercell, in the DFT code (160 atoms): 339 s on 8 vCPUs (AMD EPYC).", "r²SCAN relaxation and search for lower states, in the DFT code, 3 runs (160 atoms): 196 to 692 s each on 8 vCPUs (AMD EPYC 9755).", "HSEsol relaxation and search for lower states of the perfect supercell, in the DFT code (160 atoms): 37 s on one H200.", "HSEsol relaxation and search for lower states, in the DFT code, 3 runs (160 atoms): 40 to 77 s each on one H100."]}